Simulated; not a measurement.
{"material": "I4/mmm NbGa₃(101) on P2/c ZnWO₄(010)", "family": "metals on semiconductors and insulators", "design": {"substrate": "ZnWO4", "film": "NbGa3", "fit": 1}, "method": "One abrupt interface between two stoichiometric slabs in vacuum, at 0 K, with the film strained to the substrate. Indices are on the axes of each space group's standard setting. Each crystal was relaxed beforehand in r²SCAN+rVV10 in VASP. The learned potential PET-MAD ranked its faces and endings, and with D3 chose the arrangement, and but for magnetic metals and some other magnets set the film's thinning and inner displacements and each slab's far face, which DFT holds as they are. r²SCAN+rVV10 in our DFT code (PAW, 480 eV, dipole correction) relaxed up to 6 Å on each side of the interface, and the same atoms of each slab alone, for up to three pairs of endings. The values are those of the pair with the highest work of separation less the cost of its two cuts, which is the potential's less what the bare slabs gain in DFT. Band edges are those of the unstrained bulk crystals in HSE06, plus any spin–orbit shift from r²SCAN in VASP, lined up by the atoms' potentials in each slab's middle, and followed to the interface along any field there.", "check_against_measurements": {"summary": "The barriers were compared with published measurements on 249 pairs, whatever face was measured and with a pair's two barriers related by its measured gap, and were 0.45 eV off for electrons and 0.53 for holes (root mean square), with the largest misses on wide gaps. Their differences between two substrates under one metal beat predicting none, though for electrons only narrowly without the gaps of over 5 eV, but those between two metals on one substrate didn't: they were 0.44 eV off against 0.38, though 70% of those measured at 0.2 eV or more had the right sign. The works were compared with those of 62 pairs, mostly from liquid drops on ceramics or glass and then raised by 28% (the median by which the solid metals' calculated surface energies exceed their liquids' measured surface tensions), and were 0.76 J/m² too high on average, most of all on nitrides, SiC and diamond, and their differences were worse than predicting none (1.04 against 0.54 J/m²). The dipole is unchecked. Where two metals' barriers were calculated to differ by 0.65 eV or more, the measured difference was typically a third of that, so a ranking of metals is the calculation's, and may not hold in real contacts. The 25 electron barriers that were calculated at 0.6 eV or less, with 1.5 eV or more for holes, were 0.5 eV too low on average. About a fifth of the library was added after this comparison: most of its magnets, ordered alloys and semimetals, every crystal of over 24 atoms, and those with Pr, Nd or a noble gas. Eleven electron barriers with those metals, seven of them Cr's, were then 0.77 eV off, or 0.43 without Cr on BN, which was 2.2 eV too low. Three more were stopped unfinished.", "properties": {"electron barrier": {"bar": "missed, with an error in a change of substrate of 0.63 eV, against a bar of 0.40 and 1.31 for predicting no change", "least_change_taken_as_resolved": "0.65 eV"}, "hole barrier": {"bar": "missed, with an error in a change of substrate of 0.80 eV, against a bar of 0.40 and 1.71 for predicting no change", "least_change_taken_as_resolved": "0.8 eV"}}, "failed": {"a barrier's change between two metals on one substrate": "an error of 0.44 eV, against a bar of 0.40 and 0.38 for predicting no change", "work of separation": "an error in a change of 1.04 J/m², against a bar of 0.45 and 0.54 for predicting no change"}}, "known_limit": "Against measurements of liquid metals on crystals with a gap, this method's works of separation did worse than predicting no change. They are those of ideal, clean faces, and can be many times the measured ones, above all on diamond, SiC and nitrides.", "warnings": ["Nothing tests how far the two crystals would react in time, or whether this interface could be grown. Other faces, endings or oxygen contents can give very different values."], "caution": "Some of these results are doubtful; see the notes after them.", "substrate": {"formula": "ZnWO4", "space_group": "P2/c", "lattice_lengths_A": [4.661, 5.689, 4.908], "face": "(010)", "cells_in_the_ending": 1, "outer_planes_before_relaxing": "O₂, Zn at 0.3 Å, W at 1.1 Å, O₂ at 1.6 Å", "on_the_relaxed_bare_face": "each element's outermost atom lies at a depth of 0.0 Å for O, 0.5 Å for Zn and 1.1 Å for W", "hse06_gap_eV": 4.35, "r2scan_rvv10_gap_without_spin_orbit_coupling_eV": 3.26, "spin_orbit_coupling_included": true, "bare_ionisation_energy_eV": 8.18, "bare_electron_affinity_eV": 3.83}, "film": {"formula": "NbGa3", "space_group": "I4/mmm", "lattice_lengths_A": [3.779, 3.779, 8.69], "face": "(101)", "cells_in_the_ending": 1, "outer_planes_before_relaxing": "Ga, Nb at 0.9 Å, Ga at 1.7 Å, Ga at 2.6 Å", "on_the_relaxed_bare_face": "each element's outermost atom lies at a depth of 0.0 Å for Ga and 0.9 Å for Nb", "note": "The lattice lengths are the unstrained crystal's, and the bare levels the strained film's.", "bare_work_function_eV": 4.63}, "fit": "4 cells of NbGa₃(101) on 3 of ZnWO₄(010), with [11-1] along [001], in 68.6 Å² and 208 atoms; the film is strained by +0.0% and −4.2% in the plane and +2.0% along its normal", "values": {"electron_barrier_eV": 0.28, "hole_barrier_eV": 4.06, "work_of_separation_J_per_m2": 1.01, "shortest_distance_across_A": 2.0, "interface_dipole_eV": 0.51}, "standard_errors": {"electron_barrier_eV": 0.2, "hole_barrier_eV": 0.2, "interface_dipole_eV": 0.2}, "definitions": {"electron_barrier_eV": "The substrate's conduction edge less the Fermi level.", "hole_barrier_eV": "The Fermi level less the substrate's valence edge.", "work_of_separation_J_per_m2": "The energy to part the interface into two relaxed slabs, with the film still strained.", "shortest_distance_across_A": "The shortest distance between an atom of the substrate and one of the film.", "interface_dipole_eV": "How far joining raises the film's levels against the substrate's, from where a common vacuum level puts them.", "standard_errors": "Rough allowances for tied endings, a field in a slab, charge in r²SCAN's bands or a semimetal's gap on the k-mesh. They aren't statistical, and leave out the method's own error."}, "search": ["the learned potential PET-MAD, with D3's dispersion, relaxed 32 placings of 2 pairs of endings, and has a work of separation of 1.11 J/m² for this one", "ZnWO₄ ends, before relaxing and in one cell of its face, in O₂, Zn at 0.3 Å, W at 1.1 Å, O₂ at 1.6 Å", "NbGa₃ ends, before relaxing and in one cell of its face, in Ga, Nb at 0.9 Å, Ga at 1.7 Å, Ga at 2.6 Å"], "other_endings": ["in the same DFT with NbGa₃ ending in Ga, Ga at 0.9 Å, Nb at 1.7 Å, Ga at 2.6 Å, which ranks 0.21 J/m² behind: electron barrier 0.24 eV, hole barrier 4.11 eV, dipole +0.16 eV and work of separation 0.78 J/m², with a bare work function of 4.22 eV for NbGa₃ and Ga–O nearest across (its joined cell's furthest atom, of Ga, moved 0.52 Å; less sure, for charge in r²SCAN's own bands)"], "bonding": "shortest distance across 2.00 Å (Ga–O, the film's atom first); contacts within 1.17 times their covalent radii and 0.7 Å of both atoms' shortest: Ga–O 4.4 per nm² at 2.00–2.03 Å, Nb–O 4.4 per nm² at 2.14–2.30 Å, Ga–Zn 2.9 per nm² at 2.41–2.60 Å, Nb–Zn 2.9 per nm² at 2.89–2.93 Å", "structure": {"cell_A": [[0.041, 4.908, 0.0], [-13.983, 0.0, 0.0], [0.0, 0.0, 50.4]], "symbols": "O O Zn W O O O O W Zn O O O O Zn W O O O O W Zn O O O O Zn W O O O O W Zn O O O O Zn W O O O O W Zn O O O O Zn W O O O O W Zn O O O O Zn W O O O O W Zn O O O O Zn W O O O O W Zn O O O O Zn W O O O O W Zn O O O O Zn W O O O O W Zn O O O O Zn W O O O O W Zn O O O O Zn W O O O O W Zn O O O O Zn W O O O O W Zn O O Ga Ga Nb Ga Ga Ga Nb Ga Ga Ga Nb Ga Ga Ga Nb Ga Ga Ga Nb Ga Ga Ga Nb Ga Ga Ga Nb Ga Ga Ga Nb Ga Ga Ga Nb Ga Ga Ga Nb Ga Ga Ga Nb Ga Ga Ga Nb Ga Ga Ga Nb Ga Ga Ga Nb Ga Ga Ga Nb Ga Ga Ga Nb Ga", "substrate_atoms": 144, "positions_from_the_learned_potential_A": [[-8.09, 4.59, 7.21], [-5.84, 2.78, 7.21], [-9.32, 1.24, 7.74], [-6.97, 3.69, 8.25], [-8.01, 2.19, 8.78], [-5.96, 0.28, 8.78], [-5.96, 2.75, 9.96], [-7.97, 4.62, 9.96], [-6.98, 1.23, 10.43], [-4.63, 3.68, 11.17], [-5.79, 0.47, 11.53], [-8.18, 1.98, 11.52], [-8.15, 4.43, 12.9], [-5.77, 2.93, 12.9], [-9.31, 1.23, 13.22], [-6.96, 3.68, 14.01], [-7.99, 2.14, 14.45], [-5.97, 0.32, 14.45], [-5.95, 2.77, 15.65], [-7.97, 4.59, 15.65], [-6.98, 1.23, 16.09], [-4.63, 3.68, 16.88], [-5.79, 0.48, 17.2], [-8.17, 1.98, 17.2], [-8.15, 4.43, 18.59], [-5.77, 2.93, 18.59], [-9.31, 1.23, 18.91], [-6.96, 3.68, 19.7], [-7.99, 2.14, 20.14], [-5.97, 0.32, 20.14], [-5.95, 2.77, 21.34], [-7.97, 4.59, 21.34], [-6.98, 1.23, 21.78], [-4.63, 3.68, 22.57], [-5.79, 0.48, 22.89], [-8.17, 1.98, 22.89], [-8.14, 4.42, 24.34], [-5.78, 2.92, 24.3], [-9.3, 1.23, 24.51], [-6.94, 3.68, 25.42], [-8.02, 2.13, 25.89], [-5.96, 0.31, 25.87], [-5.96, 2.76, 27.05], [-7.96, 4.56, 27.09], [-7.04, 1.23, 27.44], [-4.73, 3.72, 28.27], [-5.86, 0.49, 28.73], [-8.0, 2.01, 28.79], [-3.43, 4.59, 7.21], [-1.18, 2.78, 7.21], [-4.66, 1.24, 7.74], [-2.31, 3.69, 8.25], [-3.35, 2.19, 8.78], [-1.3, 0.28, 8.78], [-1.3, 2.75, 9.96], [-3.31, 4.62, 9.96], [-2.32, 1.23, 10.43], [0.03, 3.68, 11.17], [-1.13, 0.47, 11.53], [-3.51, 1.98, 11.52], [-3.49, 4.43, 12.9], [-1.11, 2.93, 12.9], [-4.65, 1.23, 13.22], [-2.3, 3.68, 14.01], [-3.33, 2.14, 14.45], [-1.31, 0.32, 14.45], [-1.29, 2.77, 15.65], [-3.31, 4.59, 15.65], [-2.32, 1.23, 16.09], [0.03, 3.68, 16.88], [-1.13, 0.48, 17.2], [-3.51, 1.98, 17.2], [-3.49, 4.43, 18.59], [-1.11, 2.93, 18.59], [-4.65, 1.23, 18.91], [-2.3, 3.68, 19.7], [-3.33, 2.14, 20.14], [-1.31, 0.32, 20.14], [-1.29, 2.77, 21.34], [-3.31, 4.59, 21.34], [-2.32, 1.23, 21.78], [0.03, 3.68, 22.57], [-1.13, 0.48, 22.89], [-3.51, 1.98, 22.89], [-3.48, 4.45, 24.29], [-1.12, 2.93, 24.3], [-4.66, 1.22, 24.52], [-2.31, 3.68, 25.38], [-3.34, 2.15, 25.79], [-1.29, 0.32, 25.87], [-1.25, 2.78, 27.03], [-3.34, 4.6, 27.05], [-2.33, 1.22, 27.39], [-0.07, 3.8, 28.16], [-1.46, 0.62, 28.85], [-3.47, 2.15, 28.47], [-12.75, 4.59, 7.21], [-10.5, 2.78, 7.21], [0.0, 1.24, 7.74], [-11.63, 3.69, 8.25], [-12.67, 2.19, 8.78], [-10.62, 0.28, 8.78], [-10.62, 2.75, 9.96], [-12.63, 4.62, 9.96], [-11.64, 1.23, 10.43], [-9.29, 3.68, 11.17], [-10.45, 0.47, 11.53], [-12.84, 1.98, 11.52], [-12.81, 4.43, 12.9], [-10.43, 2.93, 12.9], [-13.97, 1.23, 13.22], [-11.62, 3.68, 14.01], [-12.65, 2.14, 14.45], [-10.64, 0.32, 14.45], [-10.62, 2.77, 15.65], [-12.63, 4.59, 15.65], [-11.64, 1.23, 16.09], [-9.29, 3.68, 16.88], [-10.45, 0.48, 17.2], [-12.83, 1.98, 17.2], [-12.81, 4.43, 18.59], [-10.43, 2.93, 18.59], [-13.97, 1.23, 18.91], [-11.62, 3.68, 19.7], [-12.65, 2.14, 20.14], [-10.64, 0.32, 20.14], [-10.62, 2.77, 21.34], [-12.63, 4.59, 21.34], [-11.64, 1.23, 21.78], [-9.29, 3.68, 22.57], [-10.45, 0.48, 22.89], [-12.83, 1.98, 22.89], [-12.84, 4.42, 24.29], [-10.44, 2.93, 24.28], [-13.96, 1.23, 24.54], [-11.6, 3.71, 25.37], [-12.67, 2.16, 25.89], [-10.65, 0.35, 25.74], [-10.63, 2.85, 27.03], [-12.67, 4.64, 27.02], [-11.65, 1.25, 27.4], [-9.29, 3.58, 28.26], [-10.28, 0.49, 28.31], [-12.44, 1.74, 28.93], [-4.79, 3.13, 43.19], [-5.96, 0.97, 42.52], [-3.45, 4.79, 41.55], [-4.48, 2.37, 40.62], [-5.48, 4.88, 39.82], [-6.52, 2.47, 38.9], [-4.04, 1.29, 38.03], [-5.02, 3.77, 37.15], [-6.06, 1.36, 36.26], [-3.59, 0.19, 35.38], [-4.57, 2.69, 34.53], [-5.61, 0.29, 33.64], [-6.63, 2.79, 32.82], [-4.03, 1.52, 31.89], [-1.6, 0.31, 30.97], [-5.96, 1.78, 30.28], [-8.3, 1.91, 43.19], [-9.42, 4.65, 42.52], [-6.96, 3.56, 41.55], [-7.98, 1.14, 40.62], [-8.98, 3.65, 39.82], [-10.03, 1.25, 38.9], [-7.54, 0.06, 38.03], [-8.53, 2.55, 37.15], [-9.57, 0.13, 36.26], [-7.07, 3.87, 35.39], [-8.1, 1.45, 34.52], [-9.05, 3.95, 33.58], [-10.08, 1.52, 32.73], [-7.58, 0.32, 31.76], [-5.13, 4.1, 31.13], [-9.66, 0.34, 30.2], [-11.8, 0.68, 43.19], [-12.93, 3.42, 42.52], [-10.46, 2.34, 41.55], [-11.45, 4.83, 40.62], [-12.49, 2.43, 39.82], [-13.53, 0.02, 38.9], [-11.01, 3.74, 38.03], [-12.03, 1.32, 37.15], [-13.03, 3.81, 36.26], [-10.57, 2.64, 35.36], [-11.58, 0.21, 34.51], [-12.59, 2.68, 33.61], [-13.61, 0.22, 32.77], [-11.06, 3.93, 31.8], [-8.54, 2.76, 30.93], [-13.05, 4.08, 30.32], [-1.29, 4.36, 43.19], [-2.45, 2.2, 42.52], [-13.97, 1.11, 41.55], [-0.97, 3.6, 40.62], [-2.01, 1.2, 39.82], [-3.01, 3.7, 38.9], [-0.53, 2.51, 38.03], [-1.56, 0.09, 37.15], [-2.56, 2.58, 36.26], [-0.08, 1.4, 35.4], [-1.07, 3.89, 34.55], [-2.03, 1.48, 33.61], [-3.06, 3.98, 32.79], [-0.64, 2.71, 31.73], [-12.15, 1.55, 31.06], [-2.83, 2.94, 30.21]], "relaxed_positions_A": [[-8.09, 4.59, 7.21], [-5.84, 2.78, 7.21], [-9.32, 1.24, 7.74], [-6.97, 3.69, 8.25], [-8.01, 2.19, 8.78], [-5.96, 0.28, 8.78], [-5.96, 2.75, 9.96], [-7.97, 4.62, 9.96], [-6.98, 1.23, 10.43], [-4.63, 3.68, 11.17], [-5.79, 0.47, 11.53], [-8.18, 1.98, 11.52], [-8.15, 4.43, 12.9], [-5.77, 2.93, 12.9], [-9.31, 1.23, 13.22], [-6.96, 3.68, 14.01], [-7.99, 2.14, 14.45], [-5.97, 0.32, 14.45], [-5.95, 2.77, 15.65], [-7.97, 4.59, 15.65], [-6.98, 1.23, 16.09], [-4.63, 3.68, 16.88], [-5.79, 0.48, 17.2], [-8.17, 1.98, 17.2], [-8.15, 4.43, 18.59], [-5.77, 2.93, 18.59], [-9.31, 1.23, 18.91], [-6.96, 3.68, 19.7], [-7.99, 2.14, 20.14], [-5.97, 0.32, 20.14], [-5.95, 2.77, 21.34], [-7.97, 4.59, 21.34], [-6.98, 1.23, 21.78], [-4.63, 3.68, 22.57], [-5.79, 0.48, 22.89], [-8.17, 1.98, 22.89], [-8.14, 4.44, 24.32], [-5.77, 2.92, 24.29], [-9.3, 1.24, 24.58], [-6.93, 3.69, 25.42], [-8.02, 2.16, 25.88], [-5.95, 0.31, 25.88], [-5.97, 2.79, 27.05], [-7.96, 4.59, 27.07], [-7.06, 1.26, 27.47], [-4.72, 3.73, 28.32], [-5.88, 0.55, 28.75], [-8.05, 2.03, 28.78], [-3.43, 4.59, 7.21], [-1.18, 2.78, 7.21], [-4.66, 1.24, 7.74], [-2.31, 3.69, 8.25], [-3.35, 2.19, 8.78], [-1.3, 0.28, 8.78], [-1.3, 2.75, 9.96], [-3.31, 4.62, 9.96], [-2.32, 1.23, 10.43], [0.03, 3.68, 11.17], [-1.13, 0.47, 11.53], [-3.51, 1.98, 11.52], [-3.49, 4.43, 12.9], [-1.11, 2.93, 12.9], [-4.65, 1.23, 13.22], [-2.3, 3.68, 14.01], [-3.33, 2.14, 14.45], [-1.31, 0.32, 14.45], [-1.29, 2.77, 15.65], [-3.31, 4.59, 15.65], [-2.32, 1.23, 16.09], [0.03, 3.68, 16.88], [-1.13, 0.48, 17.2], [-3.51, 1.98, 17.2], [-3.49, 4.43, 18.59], [-1.11, 2.93, 18.59], [-4.65, 1.23, 18.91], [-2.3, 3.68, 19.7], [-3.33, 2.14, 20.14], [-1.31, 0.32, 20.14], [-1.29, 2.77, 21.34], [-3.31, 4.59, 21.34], [-2.32, 1.23, 21.78], [0.03, 3.68, 22.57], [-1.13, 0.48, 22.89], [-3.51, 1.98, 22.89], [-3.49, 4.46, 24.27], [-1.12, 2.92, 24.27], [-4.67, 1.22, 24.59], [-2.31, 3.69, 25.38], [-3.35, 2.16, 25.79], [-1.29, 0.32, 25.84], [-1.27, 2.81, 27.02], [-3.33, 4.58, 27.03], [-2.35, 1.24, 27.37], [-0.14, 3.86, 28.23], [-1.43, 0.64, 28.81], [-3.5, 2.06, 28.49], [-12.75, 4.59, 7.21], [-10.5, 2.78, 7.21], [0.0, 1.24, 7.74], [-11.63, 3.69, 8.25], [-12.67, 2.19, 8.78], [-10.62, 0.28, 8.78], [-10.62, 2.75, 9.96], [-12.63, 4.62, 9.96], [-11.64, 1.23, 10.43], [-9.29, 3.68, 11.17], [-10.45, 0.47, 11.53], [-12.84, 1.98, 11.52], [-12.81, 4.43, 12.9], [-10.43, 2.93, 12.9], [-13.97, 1.23, 13.22], [-11.62, 3.68, 14.01], [-12.65, 2.14, 14.45], [-10.64, 0.32, 14.45], [-10.62, 2.77, 15.65], [-12.63, 4.59, 15.65], [-11.64, 1.23, 16.09], [-9.29, 3.68, 16.88], [-10.45, 0.48, 17.2], [-12.83, 1.98, 17.2], [-12.81, 4.43, 18.59], [-10.43, 2.93, 18.59], [-13.97, 1.23, 18.91], [-11.62, 3.68, 19.7], [-12.65, 2.14, 20.14], [-10.64, 0.32, 20.14], [-10.62, 2.77, 21.34], [-12.63, 4.59, 21.34], [-11.64, 1.23, 21.78], [-9.29, 3.68, 22.57], [-10.45, 0.48, 22.89], [-12.83, 1.98, 22.89], [-12.84, 4.42, 24.28], [-10.45, 2.92, 24.26], [-13.95, 1.24, 24.59], [-11.61, 3.7, 25.38], [-12.69, 2.17, 25.88], [-10.66, 0.34, 25.74], [-10.64, 2.85, 27.01], [-12.69, 4.64, 27.04], [-11.66, 1.24, 27.42], [-9.31, 3.6, 28.24], [-10.25, 0.5, 28.29], [-12.37, 1.7, 28.98], [-4.79, 3.15, 43.23], [-5.95, 0.99, 42.56], [-3.45, 4.81, 41.59], [-4.47, 2.39, 40.66], [-5.47, 4.9, 39.86], [-6.52, 2.49, 38.94], [-4.03, 1.3, 38.07], [-5.02, 3.79, 37.19], [-6.06, 1.37, 36.3], [-3.59, 0.19, 35.41], [-4.56, 2.68, 34.55], [-5.61, 0.28, 33.67], [-6.62, 2.75, 32.8], [-4.02, 1.5, 31.9], [-1.55, 0.25, 30.92], [-5.96, 1.82, 30.3], [-8.29, 1.92, 43.23], [-9.42, 4.67, 42.56], [-6.95, 3.58, 41.59], [-7.98, 1.16, 40.66], [-8.98, 3.67, 39.86], [-10.02, 1.26, 38.94], [-7.54, 0.07, 38.07], [-8.52, 2.56, 37.19], [-9.56, 0.15, 36.3], [-7.05, 3.86, 35.41], [-8.08, 1.44, 34.54], [-9.05, 3.93, 33.64], [-10.05, 1.47, 32.73], [-7.58, 0.26, 31.74], [-5.1, 4.07, 31.16], [-9.73, 0.32, 30.23], [-11.8, 0.7, 43.23], [-12.92, 3.44, 42.56], [-10.46, 2.35, 41.59], [-11.44, 4.84, 40.66], [-12.48, 2.44, 39.86], [-13.53, 0.04, 38.94], [-11.0, 3.76, 38.07], [-12.03, 1.34, 37.19], [-13.03, 3.83, 36.3], [-10.55, 2.63, 35.39], [-11.57, 0.21, 34.54], [-12.58, 2.67, 33.66], [-13.61, 0.2, 32.78], [-11.04, 3.89, 31.87], [-8.55, 2.71, 30.92], [-13.03, 4.02, 30.37], [-1.28, 4.38, 43.23], [-2.45, 2.21, 42.56], [-13.97, 1.13, 41.59], [-0.97, 3.61, 40.66], [-2.01, 1.22, 39.86], [-3.01, 3.72, 38.94], [-0.53, 2.53, 38.07], [-1.55, 0.11, 37.19], [-2.55, 2.6, 36.3], [-0.07, 1.4, 35.42], [-1.07, 3.88, 34.58], [-2.04, 1.46, 33.66], [-3.03, 3.95, 32.77], [-0.65, 2.65, 31.75], [-12.13, 1.52, 31.1], [-2.84, 2.95, 30.19]], "largest_force_eV_per_A": 0.038}, "notes_on_the_results": {"warnings": ["The Fermi level has reached r²SCAN's own conduction band, whose carriers hold it back, so the barriers are less sure. The edges are read just behind the relaxed atoms."]}, "run_times": ["structure search with the learned potential PET-MAD and D3 (208 atoms): 622 s on 16 vCPUs (AMD EPYC).", "r²SCAN+rVV10 potentials and edges of a bulk crystal in our DFT code (12 atoms): 11 s on 16 vCPUs (Intel Xeon).", "HSE06 band edges of a bulk crystal in our DFT code (12 atoms): 9 s on 16 vCPUs (AMD EPYC).", "r²SCAN+rVV10 relaxation of a slab in our DFT code, 5 runs (64 to 208 atoms): 91 to 854 s each on 16 vCPUs (AMD EPYC, Intel Xeon).", "r²SCAN+rVV10 single point of a slab in our DFT code, 2 runs (208 atoms): 237 to 297 s each on 60 vCPUs (AMD EPYC).", "r²SCAN+rVV10 single point of a slab in our DFT code, 3 runs (64 to 144 atoms): 37 to 344 s each on 16 vCPUs (AMD EPYC, Intel Xeon)."]}